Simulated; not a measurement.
{"property": "nucleation of a metal on a surface: a small cluster, flat against heaped", "metal": "Mg", "atoms": 4, "substrate": "hydroxylated monoclinic HfO₂(-111), with 2.3 terminal OH and 2.3 bridging OH per nm²", "series": ["Mg clusters on hydroxylated monoclinic HfO₂(-111), with 2.3 terminal OH and 2.3 bridging OH per nm², by the number of atoms", "Clusters of 4 atoms on hydroxylated monoclinic HfO₂(-111), with 2.3 terminal OH and 2.3 bridging OH per nm², by the metal", "Clusters of 4 Mg atoms, by the substrate"], "slab": "The slab was cut from the bulk crystal, with 3 trilayers, of which the lowest is held. Water was split on it, at places that were sought with the learned potential PET-MAD and ranked in r²SCAN+rVV10. Its back has the same ending, which is held too. Its cell has 126 atoms. A terminal OH can lean over to bridge two Hf at almost no change of energy, so an adsorbate can move it. On the like face of ZrO₂ every OH is bridging.", "method": "Plane-wave PAW DFT, with a dipole correction, a 2×2 k-mesh and 0.03 eV of Gaussian smearing, from which the energies are extrapolated to none. r²SCAN+rVV10 (cutoff 570 eV) chose the structures. PBEsol (510 eV) and rev-vdW-DF2 (510 eV) relaxed those again wherever they give a value, with no wider search. All are on r²SCAN+rVV10's lattice. HSE06+D3(BJ) (510 eV) gives single points on r²SCAN+rVV10's structures. In the DFT code each final energy had a search for lower electronic states with collinear spins, which doesn't try every magnetic order. There is no spin–orbit, zero-point or thermal term, and no vibrations were calculated. The free atom is in each method's lowest state, which needn't be the real atom's.", "search": "The learned potentials PET-MAD-S v1.6.0 and PET-OMat-S v1.0.0 (with D3) and a third one relaxed 490 random, grown and altered starts, and any that split or came within 4.3 Å of its periodic image was dropped. r²SCAN+rVV10 at 450 eV on a 1×1 k-mesh shifted off Γ began to relax 21 of their low structures, and went on with 8, of which 3 had the full settings. A potential also chose some of the relaxations' steps, but every structure here ends on DFT's own forces (at most 0.06 eV/Å, or 0.08 in the other relaxed methods).", "definitions": "A cluster is heaped if an atom sits on top of others, or stands over 1.2 Å above one and clearly further from the slab, so an upright one counts. Any other is called flat, and can be tilted, puckered or even three-dimensional. Either may be a saddle. One under which a bond of the slab has parted counts apart, as reacted. Reactions, alloying and defects weren't searched for. But for their difference, the energies are of the lower of flat and heaped, and a positive binding is a gain.", "known_errors": "This method missed our own marks against measurements. In r²SCAN+rVV10, dimers' binding on metals had a median error of 47% (0.09 eV; always guessing the measured median gives 34%), too strong in 6 of 14, with the right sign in 10 of 11 changes over 0.1 eV. Lone atoms' binding, nearly all on metals, had a median error of 26% (0.53 eV; always guessing the measured median gives 15%), too strong in 21 of 26, with the right sign in 48 of 62 changes over 0.1 eV. Whether the flat cluster of six is the lower gave the observed wetting in 50 of 59 pairs, and wrongly said 'wets' in 9 and 'does not wet' in 0, while guessing that metals alone are wetted gets 50. No nitride, silica or passivated face was among these. A search of twice the effort from another seed, on 25 random pairs of this sort, ended over 0.1 eV lower for 8 of 129 structures and as much higher for 1 (by at most 1.2 eV, or 11% of that one's binding against free atoms). It found 6 forms that the first hadn't, and missed 3. With a denser mesh (and a metal one layer thicker) or a wider sheet, the binding per atom of 12 clusters of four against free atoms moved by at most 0.09 eV (2%). Heaped less flat moved by at most 0.11 eV (10% of its mean size), but for one case whose new search missed the lowest heap, by 2.0 eV.", "doubts": ["Some of these results are doubtful; see the notes after them."], "energies_eV": {"heaped less flat, for the whole cluster (positive if flat is lower)": {"r²SCAN+rVV10": 0.35, "PBEsol": 0.31, "rev-vdW-DF2": 0.23, "HSE06+D3(BJ)": 0.32}, "binding per atom, against lone adatoms": {"r²SCAN+rVV10": 0.39, "PBEsol": 0.4, "rev-vdW-DF2": 0.29, "HSE06+D3(BJ)": 0.43}, "binding of the last atom, against a lone adatom": {"r²SCAN+rVV10": 0.6, "PBEsol": 0.71, "rev-vdW-DF2": 0.55}, "energy per atom over the bulk metal": {"r²SCAN+rVV10": 0.58, "PBEsol": 0.66, "rev-vdW-DF2": 0.51}, "binding per atom, against free atoms": {"r²SCAN+rVV10": 1.24, "PBEsol": 1.05, "rev-vdW-DF2": 0.86, "HSE06+D3(BJ)": 1.17}, "binding against two clusters, of 2 and 2 atoms": {"r²SCAN+rVV10": 0.15, "PBEsol": 0.73, "rev-vdW-DF2": 0.49, "HSE06+D3(BJ)": 0.44}}, "agreement_on_the_sign": {"heaped less flat, for the whole cluster (positive if flat is lower)": "all 4 methods agree", "binding per atom, against lone adatoms": "all 4 methods agree"}, "structures_in_r²SCAN+rVV10": {"surface_cell_ang": [[11.87, 0.0], [-4.94, 11.03]], "flat": {"shape": "planar", "raised_atoms": 0, "distances_between_neighbours_ang": [2.88, 2.96, 3.13, 3.17, 3.42], "each_atom's_nearest_in_the_slab_ang": ["O 2.08, H 2.30", "O 2.00, O 2.05", "O 2.02, O 2.32", "O 2.14"], "heights_over_the_clean_slab's_highest_atom_but_H_ang": [1.35, 0.67, 0.67, 0.97], "largest_move_of_a_slab_atom_but_H_ang": 0.38, "atoms'_Hirshfeld_moments_muB": [-0.1, 0.0, 0.1, 0.1], "moment_of_the_cell_muB": 0.0, "highest_filled_and_lowest_empty_level_on_the_mesh_from_the_vacuum_eV": [-3.45, -2.72], "binding_within_the_cluster_lifted_off_and_frozen_eV": 0.83, "binding_of_that_frozen_cluster_to_the_slab_eV": 4.11, "distance_to_its_periodic_image_ang": 6.4, "atoms_from_its_middle_ang": ["Mg -0.06 1.28 0.43", "Mg -2.66 0.24 -0.24", "Mg -0.12 -1.60 -0.24", "Mg 2.85 0.07 0.05"], "nearest_slab_atoms_ang": ["O -4.57 0.38 -0.80", "O 0.87 -3.26 -0.81", "O -2.49 0.30 -2.29", "O 0.33 1.56 -1.59", "O 2.96 0.50 -2.04", "H 0.88 2.41 -1.34", "O 0.03 -1.15 -2.51", "H 1.75 -3.32 -0.40", "H -5.40 0.54 -0.32", "Hf -2.05 -1.76 -2.74", "Hf 4.09 -1.42 -2.49", "O 1.49 3.72 -0.95", "Hf 1.13 -2.99 -2.90", "Hf -1.54 2.31 -2.50", "Hf -4.54 0.70 -2.88", "O -0.88 -3.53 -2.82"]}, "heaped": {"shape": "three-dimensional", "raised_atoms": 1, "distances_between_neighbours_ang": [2.85, 2.91, 2.96, 3.69], "each_atom's_nearest_in_the_slab_ang": ["O 1.98, O 2.17, O 2.24", "O 1.96, O 2.13", "H 2.69", "O 2.01"], "heights_over_the_clean_slab's_highest_atom_but_H_ang": [0.34, 0.64, 1.89, 0.95], "largest_move_of_a_slab_atom_but_H_ang": 1.54, "atoms'_Hirshfeld_moments_muB": [0.0, -0.1, 0.2, -0.1], "moment_of_the_cell_muB": 0.0, "highest_filled_and_lowest_empty_level_on_the_mesh_from_the_vacuum_eV": [-3.24, -2.59], "binding_within_the_cluster_lifted_off_and_frozen_eV": 0.55, "binding_of_that_frozen_cluster_to_the_slab_eV": 4.04, "distance_to_its_periodic_image_ang": 7.4, "atoms_from_its_middle_ang": ["Mg 0.90 -2.47 -0.62", "Mg -1.74 -1.44 -0.31", "Mg -0.21 0.70 0.93", "Mg 1.05 3.21 -0.01"], "nearest_slab_atoms_ang": ["O -3.60 -1.57 -0.92", "O 2.31 -3.82 -0.95", "O 2.85 3.19 -0.88", "O -1.46 -1.38 -2.42", "O 1.28 -0.53 -1.51", "O 0.97 -2.77 -2.84", "H 3.61 2.80 -0.45", "H 1.69 0.08 -0.87", "H -4.29 -2.21 -0.72", "H 2.87 -4.32 -0.35", "O 0.87 2.14 -2.57", "Hf -1.06 -3.43 -2.79", "Hf -0.36 4.01 -2.76", "Hf -3.52 -0.98 -2.94", "H 1.42 6.25 -0.99", "Hf 2.26 -1.21 -3.29", "Hf -0.54 0.63 -2.52", "O 1.65 4.55 -2.98", "Hf 2.11 -4.61 -2.94"]}}, "states_in_HSE06+D3(BJ)": {"flat": {"moment_of_the_cell_muB": 0.0, "highest_filled_and_lowest_empty_level_on_the_mesh_from_the_vacuum_eV": [-3.46, -2.54]}, "heaped": {"moment_of_the_cell_muB": 0.0, "highest_filled_and_lowest_empty_level_on_the_mesh_from_the_vacuum_eV": [-3.24, -2.39]}, "clean slab": {"band_edges_from_the_vacuum_on_a_2x2_mesh_through_Gamma_eV": [-7.74, -1.76]}, "D3's_part_of_heaped_less_flat_which_can_jump_with_coordination_eV": 0.07}, "lone_adatom": {"binding_against_the_free_atom_eV": {"r²SCAN+rVV10": 0.85, "PBEsol": 0.65, "rev-vdW-DF2": 0.57, "HSE06+D3(BJ)": 0.74}, "in_r²SCAN+rVV10": {"each_atom's_nearest_in_the_slab_ang": ["O 1.99, O 2.17"], "heights_over_the_clean_slab's_highest_atom_but_H_ang": [0.75], "largest_move_of_a_slab_atom_but_H_ang": 0.37, "bader_charge_e": 0.84, "atoms'_Hirshfeld_moments_muB": [-0.3], "moment_of_the_cell_muB": 0.0, "highest_filled_and_lowest_empty_level_on_the_mesh_from_the_vacuum_eV": [-3.69, -2.44]}}, "free_atom's_unpaired_electrons": {"r²SCAN+rVV10": 0.0, "PBEsol": 0.0, "rev-vdW-DF2": 0.0, "HSE06+D3(BJ)": 0.0}, "bulk_metal_cohesive_energy_eV": {"r²SCAN+rVV10": 1.82, "PBEsol": 1.72, "rev-vdW-DF2": 1.37}, "clean_slab_in_r²SCAN+rVV10": {"band_edges_from_the_vacuum_on_a_2x2_mesh_through_Gamma_eV": [-7.01, -2.15]}, "other_runs": "Those of the lone adatom, the clean slab and the other references are in this pair's record of two atoms, and each smaller cluster's in its own.", "notes_on_the_results": {"doubts": ["Under the heaped cluster, a slab atom over 4.5 Å away moved by 1.7 Å, so its energy may include a change of the surface itself."]}, "run_times": ["relaxations with a learned potential, and not DFT, 5 runs (130 atoms): 1 to 28 s each on one shared H100.", "search for a cluster's structures on the learned potential PET-MAD-S v1.6.0 (130 atoms): 1,248 s on 8 vCPUs (Intel Xeon).", "search for a cluster's structures on the learned potential PET-OMat-S v1.0.0 (130 atoms): 933 s on 8 vCPUs (AMD EPYC).", "r²SCAN+rVV10 points of a first look at a cluster, in the DFT code, 9 runs (130 atoms): 17 to 28 s each on one H100.", "r²SCAN+rVV10 points of a first look at a cluster (first steps chosen on PET-MAD-S v1.6.0, corrected to them), in the DFT code, 4 runs (130 atoms): 26 to 62 s each on one H100.", "r²SCAN+rVV10 points of a first look at a cluster (first steps chosen on PET-OMat-S v1.0.0, corrected to them), in the DFT code, 8 runs (130 atoms): 25 to 30 s each on one H100.", "r²SCAN+rVV10 points that relax a cluster (first steps chosen on PET-OMat-S v1.0.0, corrected to them), in the DFT code, 4 runs (130 atoms): 27 to 100 s each on one H100.", "r²SCAN+rVV10 points that relax a cluster, in the DFT code (130 atoms): 19 s on one H100.", "r²SCAN+rVV10 points that relax a cluster (first steps chosen on PET-MAD-S v1.6.0, corrected to them), in the DFT code, 3 runs (130 atoms): 41 to 74 s each on one H100.", "r²SCAN+rVV10 points that relax a cluster, with the search for lower states (first steps chosen on PET-OMat-S v1.0.0, corrected to them), in the DFT code, 2 runs (130 atoms): 70 to 75 s each on one H100.", "r²SCAN+rVV10 points that relax a cluster, with the search for lower states, in the DFT code (130 atoms): 104 s on one H100.", "PBEsol points that relax a cluster, with the search for lower states (first steps chosen on PET-OMat-S v1.0.0, corrected to them), in the DFT code, 2 runs (130 atoms): 55 to 57 s each on one H100.", "rev-vdW-DF2 points that relax a cluster, with the search for lower states (first steps chosen on PET-OMat-S v1.0.0, corrected to them), in the DFT code, 2 runs (130 atoms): 50 to 57 s each on one H100.", "HSE06+D3(BJ) single point of a cluster on its slab, with the search for lower states, in the DFT code, 2 runs (130 atoms): 144 to 167 s each on one H100.", "r²SCAN+rVV10 single points of a cluster lifted off its slab, with the search for lower states, in the DFT code, 2 runs (4 atoms): 13 to 15 s each on one H100."]}